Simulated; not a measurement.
{"formula": "Ag3TaSe2S2", "space_group": "Cmm2", "property": "orbital make-up of the electronic states", "method": {"name": "r²SCAN+rVV10, with Löwdin's projections of the states", "program": "our DFT code", "known_error": "In our tests on 61 crystals, our DFT code and VASP agreed within 0.05 eV on a centre and 1 point on a share nine times in ten, but another choice of orbitals often changes a share by 10 to 60% of itself, and typically moves a centre by 0.1 eV, or by 0.3 for an early metal's d and 0.7 for a metal's p."}, "notes": ["Our DFT code projects the states on free atoms' orbitals, made orthogonal by Löwdin's method, and our own script averages over energy, so counts and shares are approximate.", "A shell's centre is the mean energy of the middle 80% of its filled states, over all its element's atoms, and its marks are the means around their 10% and 90% points. Its count includes its share of the bonds, so a formally empty shell has one too.", "Energies are from the valence-band top, and states are counted down to −12 eV, or −17 for Ta 5d, Se 4p and S 3p. A shell may have gaps between its marks, so its centre is a mean and needn't be a level. Weight in a distant band can pull a mark far out, and the centre too.", "The shares of the highest filled and the lowest empty state are means over any states that are degenerate with them. Those within 0.3 eV can differ, since a flatter band nearby can outweigh that state.", "The rest of the states lies in shells that aren't named, such as most elements' outer s, or in no orbital, as between the atoms. At the lowest empty state it is so large that the named shells are a poor description. Most metals' empty p shells aren't projected on, so their neighbours' counts and shares take in part of that weight.", "These states are calculated without spin–orbit coupling, which would split Se 4p and Ta 5d.", "The remaining notes are on the crystal's structure and ground state.", "r²SCAN+rVV10 puts Cu's and Ag's filled d levels too high, so such a compound's gap is typically 0.6 to 1.1 eV too narrow, and can close."], "values": {"filled_shells": {"Ag 4d": {"electrons_per_atom": 9.7, "centre_eV": -3.85, "lower_mark_eV": -5.1, "upper_mark_eV": -1.9}, "Ta 5d": {"electrons_per_atom": 3.9, "centre_eV": null, "lower_mark_eV": null, "upper_mark_eV": -1.8}, "Se 4p": {"electrons_per_atom": 4.6, "centre_eV": -2.83, "lower_mark_eV": -5.0, "upper_mark_eV": -0.6}, "S 3p": {"electrons_per_atom": 4.7, "centre_eV": -3.36, "lower_mark_eV": -5.3, "upper_mark_eV": -0.7}}, "shares_within_0.3_eV_of_the_valence_band_top_percent": {"Se 4p": 41, "S 3p": 30, "Ag 4d": 26, "the rest": 3}, "shares_within_0.3_eV_of_the_conduction_band_bottom_percent": {"Ta 5d": 46, "Se 4p": 10, "S 3p": 8, "Ag 4d": 4, "the rest": 31}, "shares_of_the_highest_filled_state_percent": {"Se 4p": 56, "Ag 4d": 25, "S 3p": 16, "the rest": 2}, "shares_of_the_lowest_empty_state_percent": {"Se 4p": 4, "S 3p": 2, "the rest": 94}}, "structure": {"cell": {"a": 8.367, "b": 8.825, "c": 6.077}, "sites": [["Ag", "2a", 0, 0, 0], ["Ag", "4c", 0.25, 0.25, 0.4994], ["Ta", "2a", 0, 0, 0.5006], ["Se", "4d", 0.2437, 0, 0.7333], ["S", "4e", 0, 0.2138, 0.2773]], "relaxed_in": "r²SCAN+rVV10", "starting_structure": "a guess, made by putting other elements into another crystal's structure, and relaxing or resizing it with learned potentials"}, "ground_state": {"method": "r²SCAN+rVV10", "program": "our DFT code", "energy_above_hull_meV_per_atom": 53, "magnetic_order": "none"}, "notes_on_the_results": {"notes": ["Part of Ta 5d lies far down, among the s bands, which pull its lower mark down to −8.7 eV, and can pull its centre too, which comes out at −3.38 eV, so neither is given as a value."]}, "run_times": {"this_property": ["Our DFT code, r²SCAN+rVV10 single point with density of states (8 atoms, 4×4×4 k-mesh, 9×9×9 k-mesh for the density of states): 22 s on 16 vCPUs (AMD EPYC)."]}}